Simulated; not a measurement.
{"property": "migration barrier, by several methods", "host": "Si", "host_structure": "diamond-cubic", "defect": "interstitial Al", "charge": 1, "unpaired_electrons": 0, "definition": "The highest point of the lowest path that was found on which the guest can travel without end in at least one direction, counted from the defect's lowest form (a form is a relaxed local minimum), at a fixed charge and spin. As for diffusion in equilibrium, the path needn't pass through that form, though a guest that starts there has to get out of it first. The guest may take a host atom's site while that atom stays beside it (within 3.3 Å for the lowest form, unless the path has a lower one, and about 4.7 Å on the way, or 0.3 Å more in the larger cell). It leaves out the energy to form the defect, and any trapping at others. That path is r²SCAN's, for travel at least along [1 0 -1], by a path that became the lowest only with the final single points. A rough first look in r²SCAN tried the charges +3 and +1. This one was taken as the lowest of those over part of the gap. It needn't be the stable one at a given Fermi level.", "in_every_method": "The structures are r²SCAN's, in fixed supercells on the host's r²SCAN lattice, and the other methods' values are at those. A method shares the doubts of those that it builds on. There is no zero-point, thermal or spin–orbit term, and the two functionals have no added dispersion term. The values are for supercells with no spin polarisation, and a state with opposite moments on two parts of the defect can be lower. A charged cell has a uniform background, and no correction, which would nearly cancel in a barrier.", "check_against_measurements": "The measured barriers were of guests and vacancies, mostly in silicon, all under 2.1 eV, and none of a halogen. RPA+ and CCSD(T) came no nearer than r²SCAN. The search can miss a lower form or path, which no later method would mend, and a measured barrier can include trapping or be along a harder direction.", "methods": [{"method": "r²SCAN", "program": "dft", "how": "Plane-wave PAW DFT, on the host's r²SCAN lattice, with the supercell fixed and all atoms free. Forms were relaxed from many starts and joined by climbing-image elastic bands, in r²SCAN at 420 eV, in 64 sites with 2×2×2 k-points. The search then went on from its low forms and hops in 216 sites with one mean-value k-point. In all it took 93 relaxations and 56 bands in r²SCAN. r²SCAN's barrier is from single points on the deciding structures, at 520 eV with 2×2×2 k-points. Those runs were made earlier, and aren't among the times below.", "known_error": "It missed 20 measured barriers in covalent semiconductors by 0.11 eV on average (at worst 0.75 too low).", "barrier_eV": 1.31}, {"method": "HSE06", "program": "dft", "how": "r²SCAN's value, plus the change from r²SCAN to HSE06 in self-consistent single points, in 64 sites at 520 eV with 2×2×2 k-points.", "known_error": "It missed 20 measured barriers in covalent semiconductors by 0.14 eV on average (at worst 0.76 too low).", "barrier_eV": 1.31}, {"method": "RPA+ on r²SCAN's orbitals", "program": "dft", "how": "r²SCAN's value, plus the change from r²SCAN to exact exchange with random-phase correlation and a local short-range correction, evaluated once on r²SCAN's orbitals. That is for the whole cell of 64 sites at 500 eV, without the cores' correlation, at the one k-point (½, ½, 0).", "known_error": "It missed 19 measured barriers in covalent semiconductors by 0.11 eV on average (at worst 0.78 too low). Another k-point moved its change by up to 0.24 eV in a test with a small gap, and by 0.03 or less in four others.", "doubts": ["Some of these results are doubtful; see the notes after them."], "barrier_eV": 1.21, "each_run_with_its_scf": ["13.5 minutes on 32 vCPUs, with 13 GiB", "11.7 minutes on 32 vCPUs, with 13 GiB"], "notes_on_the_results": {"doubts": ["r²SCAN's gap at that k-point is only 0.29 eV in one structure, and the RPA is unsure at small gaps."]}}, {"method": "RPA+ on HSE06's orbitals", "program": "dft", "how": "HSE06's value, plus the change from HSE06 to exact exchange with random-phase correlation and a local short-range correction, evaluated once on HSE06's orbitals. That is for the whole cell of 64 sites at 500 eV, without the cores' correlation, at the one k-point (½, ½, 0).", "known_error": "It missed 20 measured barriers in covalent semiconductors by 0.11 eV on average (at worst 0.77 too low). Other k-points moved its change by up to 0.05 eV in five hops in Si and Ge.", "doubts": ["Some of these results are doubtful; see the notes after them."], "barrier_eV": 1.22, "each_run_with_its_scf": ["28.9 minutes on 32 vCPUs, with 17 GiB", "24.2 minutes on 32 vCPUs, with 17 GiB"], "notes_on_the_results": {"doubts": ["The program warned of gap_may_close, as given below."]}}, {"method": "CCSD(T) embedded in RPA+", "program": "dft", "how": "The value in RPA+ on HSE06's orbitals, plus the change when coupled cluster with singles, doubles and perturbative triples replaces it for 64 electrons on and around 1 Al and 11 Si, in the same cell and at the same k-point. It keeps about 8 to 11 virtual natural orbitals for each occupied one, with an MP2 correction for more. The rest of the crystal stays in RPA+.", "known_error": "It missed 20 measured barriers in covalent semiconductors by 0.11 eV on average (at worst 0.73 too low). A larger region or more virtual orbitals moved it by up to 0.03 eV in five simple closed-shell hops.", "doubts": ["Some of these results are doubtful; see the notes after them."], "barrier_eV": 1.23, "each_run_with_its_scf_and_rpa": ["32.1 minutes on 32 vCPUs, with 42 GiB", "34.9 minutes on 32 vCPUs, with 42 GiB"], "notes_on_the_results": {"doubts": ["The program warned of embedding_orbital_count_uncertain and gap_may_close, as given below."]}}], "warnings_in_those_runs": {"gap_may_close": "In an SCF for embedding: The band gap may be spurious or overestimated because this calculation uses exact exchange with too few k-points.", "correlation_precision": "With these settings, the correlated method runs partly below double precision.", "embedding_orbital_count_uncertain": "The ccsd_t region doesn't have a well-defined number of occupied orbitals, so its energy can jump between runs."}, "structures": {"about": "r²SCAN's places in the smaller cell, in Å, of the atoms near the change, at the minimum and then at the saddle, where like atoms are paired by nearness. The saddle needn't lie beside the minimum, so the arrows needn't show a single hop, and an atom's periodic image may be nearer to the guest than the place that is shown. A star marks CCSD(T)'s region.", "unit_cell_ang": [[5.444, 0.0, 0.0], [0.0, 5.444, 0.0], [0.0, 0.0, 5.444]], "supercell_ang": [[0.0, -10.888, 0.0], [-10.888, 0.0, 0.0], [0.0, 0.0, -10.888]], "atoms": ["Al* 0.00 0.00 0.00 → 0.26 -0.47 0.27", "Si* 1.43 -1.43 1.43 → 2.02 -0.81 2.02", "Si* 2.78 -2.79 2.79 → 2.76 -2.85 2.77", "Si* 0.00 0.00 2.76 → -0.02 0.10 2.85", "Si* 2.75 0.00 0.00 → 2.84 0.10 -0.01", "Si* 0.00 -2.76 0.00 → -0.12 -2.81 -0.12", "Si* 1.43 1.43 -1.43 → 1.35 1.37 -1.37", "Si* -1.43 -1.43 -1.43 → -1.50 -1.47 -1.49", "Si* -1.43 1.43 1.43 → -1.38 1.37 1.36", "Si* 0.00 0.00 -2.76 → -0.04 -0.04 -2.72", "Si* 0.00 2.76 0.00 → 0.00 2.74 0.01", "Si* -2.76 0.00 0.00 → -2.73 -0.04 -0.03", "Si 4.10 -1.35 4.10 → 4.07 -1.38 4.07", "Si 1.37 1.37 4.10 → 1.38 1.44 4.15", "Si 4.09 1.37 1.37 → 4.14 1.44 1.38"]}, "run_times": ["r²SCAN single point, in the DFT code, 2 runs (65 atoms): 13 to 15 s each on 16 vCPUs (AMD EPYC).", "HSE06 single point, in the DFT code, 2 runs (65 atoms): 68 to 141 s each on 16 vCPUs (AMD EPYC, Intel Xeon).", "RPA+ single point, in the DFT code, 4 runs (65 atoms): 704 to 1,733 s each on 32 vCPUs (Intel Xeon).", "CCSD(T) within RPA+ single point on HSE06's orbitals, in the DFT code, 2 runs (65 atoms): 1,929 to 2,097 s each on 32 vCPUs (AMD EPYC)."]}